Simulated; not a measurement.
{"title": "Au dissolved in ordered TiAlN₂", "series": ["Au in conducting nitrides, between the sites", "Au in conducting nitrides, on a metal's site", "Au in conducting nitrides, on a non-metal's site", "Guests in ordered TiAlN₂, between the sites", "Guests in ordered TiAlN₂, on the Al site", "Guests in ordered TiAlN₂, on the N site", "Guests in ordered TiAlN₂, on the Ti site"], "method": "Plane-wave PAW DFT in our DFT code, in a neutral periodic cell of the ideal crystal, of fixed size, at 0 K, with no zero-point energy or spin–orbit coupling. The learned potential PET-OMat-S 1.0 proposed starting structures, and gives none of the values. r²SCAN relaxed them with quicker settings: a 2×2×2 k-mesh, a smearing of 0.2 eV, coarser grids, larger cores for a host's late metals, and plane waves that fade out around 390 eV. r²SCAN's energies are single points at those structures, on a 6×6×6 mesh (interpolated from a coarser one) with that cutoff at 510 eV and a search for lower electronic and magnetic states, and are extrapolated from a smearing of 0.1 eV to none. PBEsol, RPBE and optB86b-vdW gave single points on the coarse mesh, with spin only where r²SCAN has moments and with those structures stretched to each one's own lattice, and take r²SCAN's correction for the mesh.", "definitions": "A solution energy is that of putting one guest atom in the crystal, and is positive where that costs energy. The guest comes from face-centred cubic Au. A removed host atom joins its own pure element (hexagonal close-packed Ti; face-centred cubic Al; N₂ gas), so energies for different sites aren't for one equilibrium. A relaxation volume is by how much the defect would swell the crystal at a fixed shape (which the bulk modulus also assumes), from the cell's pressure. The strain energy is roughly what that swelling would take off the solution energy, and hasn't been taken off.", "known_errors": "These solution energies haven't been checked against measurements. In tests, a final mesh 1.6 times as dense moved 9 solution energies by 0.03 eV on average (0.9% of their size, and 0.06 eV at most). Cells of twice the size moved 15 solution energies by 0.05 eV on average (1.4% of their size, and 0.19 eV at most). VASP in our DFT code's place moved 9 solution energies by 0.01 eV on average (0.3% of their size, and 0.03 eV at most).", "host": {"name": "ordered TiAlN₂", "structure": "rock salt with its two metals in the γ-LiFeO₂ order, as a model of the random alloy", "space_group": "I4_1/amd (141)", "r²SCAN lattice constants, Å": [4.155, 4.155, 8.316], "r²SCAN bulk modulus, GPa": 278, "supercell": "128 sites, at least 11.75 Å from their images", "formation energy, eV per atom": {"r²SCAN": -1.56, "PBEsol": -1.51, "RPBE": -1.14, "optB86b-vdW": -1.54}, "r²SCAN mean Bader charges, e": {"Ti": 1.85, "Al": 2.54, "N": -2.19}}, "sites": {"on the Ti site": {"solution energy, eV": {"against pure Ti": {"r²SCAN": 8.34, "PBEsol": 8.27, "RPBE": 7.7, "optB86b-vdW": 8.19}}, "agreement": "r²SCAN, PBEsol, RPBE and optB86b-vdW put it from 7.70 to 8.34 eV, a spread of 8% of r²SCAN's value.", "in r²SCAN": {"guest's nearest atoms' distances, Å": {"N": [2.18, 2.25, 2.25, 2.26, 2.27, 2.56], "Ti": [2.8, 2.8], "Al": [2.81, 2.82]}, "guest's Bader charge, e": 0.33, "guest's Bader volume, Å³": 14.6, "guest's moment, μB": 0.0, "relaxation volume, Å³": 9.4, "those distances in the perfect crystal, Å": {"N": [2.08, 2.08, 2.08, 2.08, 2.18, 2.18]}, "guest's distance from the site, Å": 0.22, "largest move of a host atom, Å": 0.23, "strain energy of the fixed cell, eV": 0.07, "atoms around the guest (x y z from it, Å)": "N 0.00 0.00 -2.18; N 0.00 -2.24 0.17; N 0.00 2.25 0.17; N -2.24 0.00 0.35; N 2.24 0.00 0.35; N 0.00 0.00 2.56; Ti -2.05 0.00 -1.91; Ti 2.05 0.00 -1.91; Al 0.00 -2.11 -1.87; Al 0.00 2.11 -1.87; Al -2.06 -2.06 0.23; Al 2.07 -2.06 0.23; Al -2.06 2.06 0.23; Al 2.06 2.06 0.23; Al -2.05 0.00 2.30; Al 2.05 0.00 2.30; Ti 0.00 -2.06 2.31; Ti 0.00 2.06 2.31; N -2.06 -2.07 -1.75; N 2.06 -2.07 -1.75; N -2.06 2.08 -1.75; N 2.06 2.08 -1.75"}}, "on the Al site": {"solution energy, eV": {"against pure Al": {"r²SCAN": 7.13, "PBEsol": 7.0, "RPBE": 6.58, "optB86b-vdW": 6.96}}, "agreement": "r²SCAN, PBEsol, RPBE and optB86b-vdW put it from 6.58 to 7.13 eV, a spread of 8% of r²SCAN's value.", "in r²SCAN": {"guest's nearest atoms' distances, Å": {"N": [2.14, 2.23, 2.24, 2.34, 2.35, 2.55], "Ti": [2.73, 2.76, 2.76]}, "guest's Bader charge, e": 0.29, "guest's Bader volume, Å³": 14.5, "guest's moment, μB": 0.0, "relaxation volume, Å³": 10.7, "those distances in the perfect crystal, Å": {"N": [1.98, 1.98, 2.08, 2.08, 2.08, 2.08]}, "guest's distance from the site, Å": 0.24, "largest move of a host atom, Å": 0.3, "strain energy of the fixed cell, eV": 0.09, "atoms around the guest (x y z from it, Å)": "N 2.13 0.00 -0.13; N -0.30 0.00 -2.21; N -0.28 0.00 2.22; N -0.27 -2.32 0.12; N -0.27 2.33 0.12; N -2.54 0.00 -0.11; Ti 1.84 0.00 2.02; Ti 1.82 -2.07 0.01; Ti 1.82 2.08 0.01; Al 1.89 0.00 -2.10; Ti -0.25 -2.06 -2.03; Ti -0.25 2.06 -2.03; Al -0.25 -2.10 2.09; Al -0.25 2.10 2.09; Ti -2.29 0.00 2.01; Ti -2.29 -2.05 0.00; Ti -2.29 2.05 0.00; Al -2.33 0.00 -2.07"}}, "on the N site": {"solution energy, eV": {"against pure N": {"r²SCAN": 10.27, "PBEsol": 9.59, "RPBE": 8.77, "optB86b-vdW": 9.62}}, "agreement": "r²SCAN, PBEsol, RPBE and optB86b-vdW put it from 8.77 to 10.27 eV, a spread of 15% of r²SCAN's value.", "in r²SCAN": {"guest's nearest atoms' distances, Å": {"Al": [2.3, 2.36, 2.36], "Ti": [2.35, 2.35, 2.42], "N": [2.87, 2.87, 2.93, 2.93, 2.97, 2.97, 2.98, 2.98]}, "guest's Bader charge, e": -1.31, "guest's Bader volume, Å³": 19.1, "guest's moment, μB": 0.0, "relaxation volume, Å³": 19.2, "those distances in the perfect crystal, Å": {"Al": [1.98, 2.08, 2.08], "Ti": [2.08, 2.08, 2.18]}, "guest's distance from the site, Å": 0.06, "largest move of a host atom, Å": 0.31, "strain energy of the fixed cell, eV": 0.28, "atoms around the guest (x y z from it, Å)": "Al 0.00 0.00 2.30; Ti -2.35 0.00 0.00; Ti 2.35 0.00 0.00; Al 0.00 -2.36 -0.05; Al 0.00 2.36 -0.05; Ti 0.00 0.00 -2.42; N 0.00 -2.10 1.95; N 0.00 2.11 1.95; N 0.00 -2.09 -2.04; N 0.00 2.09 -2.04; N -2.11 -2.09 -0.13; N 2.11 -2.09 -0.13; N -2.11 2.09 -0.13; N 2.11 2.09 -0.13; N -2.11 0.00 2.18; N 2.11 0.00 2.18; N -2.08 0.00 -2.23; N 2.08 0.00 -2.23"}}, "added, as an interstitial": {"solution energy, eV": {"r²SCAN": 12.13, "PBEsol": 11.69, "RPBE": 11.13, "optB86b-vdW": 11.61}, "agreement": "r²SCAN, PBEsol, RPBE and optB86b-vdW put it from 11.13 to 12.13 eV, a spread of 8% of r²SCAN's value.", "in r²SCAN": {"form": "The guest lies off the sites, 1.47 Å from the nearest.", "guest's nearest atoms' distances, Å": {"N": [1.96, 1.96, 2.38, 2.39], "Al": [2.22, 2.22], "Ti": [2.44, 2.44]}, "guest's Bader charge, e": -0.41, "guest's Bader volume, Å³": 15.7, "guest's moment, μB": 0.0, "relaxation volume, Å³": 30.5, "atoms around the guest (x y z from it, Å)": "N 1.43 -0.43 -1.27; N -1.43 -0.43 1.27; Al -1.51 -0.76 -1.44; Al 1.51 -0.76 1.44; N -1.08 1.76 -1.19; N 1.08 1.76 1.19; Ti 1.16 1.78 -1.21; Ti -1.16 1.78 1.21; Ti 1.06 -2.47 -1.04; Ti -1.06 -2.47 1.04; N -1.09 -2.57 -1.19; N 1.09 -2.57 1.20; N -1.05 -0.43 -3.14; N 1.05 -0.43 3.14; N -3.23 -0.44 -0.95; N 3.23 -0.44 0.95; Ti 1.08 -0.43 -3.21; Ti -1.08 -0.43 3.21; Al -3.26 -0.43 1.06; Al 3.26 -0.43 -1.05", "strain energy of the fixed cell, eV": 0.7}}}, "run_times": ["r²SCAN relaxation of the perfect supercell, in our DFT code (128 atoms): 61 s on 16 vCPUs (AMD EPYC).", "r²SCAN single points at the full cutoff, on the fine mesh with a search for lower electronic states, and on the coarse mesh, in our DFT code, 7 runs (128 to 129 atoms): 510 to 2,403 s each on 16 vCPUs (AMD EPYC, AMD EPYC 9755).", "single points in PBEsol, RPBE, optB86b-vdW, in our DFT code, 5 runs (128 to 129 atoms): 77 to 893 s each on 8 vCPUs (AMD EPYC, Intel Xeon).", "relaxations of a reference crystal or molecule in each functional, in our DFT code, 10 runs (1 to 8 atoms): 6 to 107 s each on 8 vCPUs (AMD EPYC, Intel Xeon).", "a search for single sites' forms with the learned potential PET-OMat-S 1.0, which only proposes structures, 3 runs (128 atoms): 54 to 111 s each on 4 vCPUs (AMD EPYC).", "r²SCAN relaxations of one site, in our DFT code, 3 runs (128 atoms): 41 to 65 s each on 8 vCPUs (AMD EPYC).", "a search for forms and paths with the learned potential PET-OMat-S 1.0, which only proposes structures, 2 runs (129 atoms): 985 to 1,609 s each on 8 vCPUs (AMD EPYC).", "a stretch of the search for the lowest path, which is many r²SCAN relaxations and elastic bands, in our DFT code (129 atoms): 1,179 s on 16 vCPUs (AMD EPYC)."]}